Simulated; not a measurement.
{"formula": "AsP2O7", "space_group": "P1", "property": "Bader charges", "method": {"name": "r²SCAN, with Bader's analysis of the density", "program": "our DFT code", "known_error": "In our tests on over 100 crystals, our DFT code's and VASP's mean charges of an element differed by 0.01 e in the median, and by about 0.3 e at most, in perchlorates, where our DFT code's match a calculation with all the electrons."}, "notes": ["Sites are numbered by element in the order of the structure's list, and are given only where an element's atoms differ by 0.05 e or more.", "A Bader charge is not an oxidation state: in a salt it's usually smaller, and in an alloy it also counts how the atoms share the space.", "Our own script averages the atoms' charges, and gives any maximum of the density on a bond between two like atoms of a non-metal or metalloid to those atoms.", "The remaining notes are on the crystal's structure and ground state.", "The gap in r²SCAN is typically 20 to 30% too narrow, by our tests."], "values": {"mean_charges_e": {"As": 2.54, "P": 3.88, "O": -1.47}, "charges_of_unlike_sites_e": {"As1": 3.08, "As2": 2.01, "O1": -1.45, "O2": -1.48, "O3": -1.44, "O4": -1.5, "O5": -1.49, "O6": -1.45, "O7": -1.45, "O8": -1.6, "O9": -1.43, "O10": -1.45, "O11": -1.58, "O12": -1.42, "O13": -1.47, "O14": -1.42}, "mean_basin_volumes_Å3": {"As": 9.2, "P": 2.8, "O": 15.2}}, "structure": {"cell": {"a": 4.667, "b": 6.899, "c": 8.145, "alpha": 88.26, "beta": 89.16, "gamma": 72.87}, "sites": [["As", "1a", 0, 0, 0], ["As", "1a", 0.4807, 0.5653, 0.5154], ["P", "1a", 0.0272, 0.3782, 0.7637], ["P", "1a", 0.4215, 0.1995, 0.1957], ["P", "1a", 0.6228, 0.7565, 0.8367], ["P", "1a", 0.8432, 0.8276, 0.3274], ["O", "1a", 0.07, 0.1634, 0.8404], ["O", "1a", 0.0776, 0.8184, 0.4505], ["O", "1a", 0.1449, 0.1231, 0.1585], ["O", "1a", 0.3116, 0.4317, 0.7615], ["O", "1a", 0.331, 0.4066, 0.2543], ["O", "1a", 0.3778, 0.8229, 0.9667], ["O", "1a", 0.5118, 0.7703, 0.6611], ["O", "1a", 0.6045, 0.0475, 0.3353], ["O", "1a", 0.6259, 0.1647, 0.039], ["O", "1a", 0.6716, 0.6709, 0.3477], ["O", "1a", 0.7931, 0.5304, 0.8862], ["O", "1a", 0.8488, 0.8806, 0.8382], ["O", "1a", 0.8751, 0.3953, 0.5975], ["O", "1a", 0.9499, 0.8081, 0.1441]], "relaxed_in": "r²SCAN", "starting_structure": "a guess, made by putting other elements into another crystal's structure, and relaxing or resizing it with learned potentials"}, "ground_state": {"method": "r²SCAN", "program": "our DFT code", "energy_above_hull_meV_per_atom": 3, "magnetic_order": "none"}, "notes_on_the_results": {"notes": ["The basins leave out 3% of the cell, where the density is under 0.001 electrons per bohr³."]}, "run_times": {"this_property": ["Our DFT code, r²SCAN single point with Bader charges (20 atoms, 160 k-points): 24 s on 16 vCPUs (AMD EPYC)."]}}